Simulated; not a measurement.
{"subject": "a clean grain boundary", "material": "TaN (WC type)", "boundary": "(21-31) twin boundary", "method": "Plane-wave PAW DFT in our DFT code, at 0 K, without vibrations or spin–orbit coupling. The cell is a periodic bicrystal of 56 atoms, with two equivalent boundaries about 13 Å apart. r²SCAN relaxed its atoms (to 0.01 eV/Å, from a shaken start in place of the program's test for saddles) and its third vector, with the other two held at r²SCAN's bulk lattice. The boundary's energy is the bicrystal's excess over the perfect crystal, on the same k-points in the plane. The work of separation is the energy to part one boundary into two faces in the same repeat, so it has no plastic work and no larger reconstruction. The faces are as the cut leaves them, and may keep part of the boundary. r²SCAN relaxed the faces on a coarser mesh, and their energy is on the bicrystal's. The values in PBEsol and RPBE are single points on r²SCAN's structures, scaled evenly to each method's own bulk volume. The bicrystal's mesh has 136 k-points, a Gaussian smearing of 0.15 eV is extrapolated to none, and the smooth cutoff's middle is 510 eV in r²SCAN, 480 eV in PBEsol and 480 eV in RPBE. The search for lower electronic states was on for these energies.", "search": "Potentials only proposed the structures. 2,382 trials, many with annealing, varied the grains' slide and the boundary's number of atoms, in repeats of up to 2 coincidence cells, at the crystal's own composition. Most ran on the learned potential NEP89, and the learned potential PET-MAD ranked the best. The first two searches, which were independent, ended on the same energy. r²SCAN relaxed 4 candidates, and this is the lowest that ended soundly, or the simplest within 0.003 J/m² plus 0.7% of it. The cut is the weakest that the potential found among 33 flat and wavy ones, with the two weakest compared in r²SCAN.", "lab_check": "Our energies of conducting compounds' boundaries have no lab check, as we found no usable measurement.", "our_tests": "These are of samples from all our crystals. Of 62 boundaries searched again, about three times as long and from other seeds, 4 fell by 3 to 5% in energy and no other by over 1%. In 30, grains 1.7 times as thick changed the energy by 1.3% on average (at most 6.5%), and the excess volume by 0.03 Å (10% of its mean). Relaxing 13 again, with no symmetry and the program's own tolerances and test for saddles, left 12 within 0.5%, while one grain of the other transformed. On six, VASP's r²SCAN was within 3% of our DFT code's in the work of separation, and in the energy within 4%, or 0.003 J/m² for a twin of 0.02.", "doubts": ["Its work of separation is an upper bound, as a larger repeat or a further search may find a weaker cut."], "geometry": {"relation": "The upper grain is the lower one turned by 180° about the boundary's normal.", "disorientation_deg": 53, "lower_grain's_directions": {"x": "[-12-1-3]"}, "r²SCAN_lattice_constants_A": [2.937, 2.937, 2.885], "in_series": ["twins by 180° about the boundary's normal"]}, "boundary_energy_J_m2": {"r²SCAN": 2.895, "PBEsol": 2.937, "RPBE": 2.483}, "work_of_separation_J_m2": {"r²SCAN": 3.83, "PBEsol": 4.0, "RPBE": 3.1}, "agreement": "The methods agree on the sign of the boundary's energy, and span 16% of r²SCAN's value. The methods agree on the sign of the work of separation, and span 23% of r²SCAN's value.", "r²SCAN_plain_faces": {"about": "r²SCAN relaxed the perfect crystal's slab, 14 Å thick or more and in its smallest repeat, at the flat cut on this plane that the potential found weakest. Where the grains' planes differ, it's the mean of their two slabs. The work to those faces is the work of that cleaving less the boundary's energy.", "work_of_cleaving_the_perfect_crystal_J_m2": 6.72, "work_of_separation_to_those_faces_J_m2": 3.83}, "r²SCAN_form": {"about": "A bond joins unlike atoms within 2.78 Å, so any between like atoms go uncounted. An atom is disturbed if its nearest shells, of twelve or more atoms, lie, as a root mean square, over a tenth of the shortest bond from their places in either grain. A hole's radius is the distance from its middle to the nearest nucleus. Counts are for one boundary.", "excess_volume_A3_per_A2": 0.5, "repeat_in_coincidence_cells": 1, "repeat's_area_A2": 23.6, "the_boundary's_plane_is": "no mirror or glide plane", "disturbed_atoms_per_nm2": 50.8, "net_bonds_missing_per_nm2": 21.2, "bonds_cut_in_separation_per_nm2": 16.9, "shortest_distances_A": {"bicrystal": {"N–N": 2.81, "N–Ta": 2.02, "Ta–Ta": 2.75}, "bulk": {"N–N": 2.88, "N–Ta": 2.23, "Ta–Ta": 2.88}}, "roomiest_hole's_radius_A": {"bicrystal": 2.03, "bulk": 1.84}}, "r²SCAN_sites": {"about": "The 12 most disturbed of the boundary's unlike sites, and then the bulk's.", "columns": ["element", "height_over_the_boundary_A", "in_each_repeat", "bonds", "shortest_bond_A", "mean_bond_A", "voronoi_volume_A3", "bader_charge_e"], "rows": [["Ta", -0.15, 1, 4, 2.02, 2.2, 13.5, 1.48], ["N", 0.52, 1, 4, 2.08, 2.17, 13.1, -1.59], ["Ta", 1.24, 1, 5, 2.18, 2.23, 12.3, 1.56], ["N", -0.97, 1, 5, 2.11, 2.2, 12.1, -1.66], ["N", 1.52, 1, 5, 2.02, 2.14, 11.1, -1.7], ["Ta", -1.09, 1, 5, 2.08, 2.17, 11.3, 1.59], ["N", 2.38, 1, 5, 2.15, 2.21, 12.3, -1.65], ["Ta", -1.93, 1, 5, 2.21, 2.23, 12.3, 1.53], ["Ta", 2.17, 1, 6, 2.13, 2.2, 10.6, 1.9], ["N", -1.87, 1, 6, 2.2, 2.23, 10.9, -1.67], ["N", -2.72, 1, 6, 2.18, 2.23, 11.0, -1.67], ["Ta", 3.07, 1, 6, 2.15, 2.21, 10.8, 1.81], ["Ta", "bulk", null, 6, 2.23, 2.23, 10.8, 1.66], ["N", "bulk", null, 6, 2.23, 2.23, 10.8, -1.66]]}, "r²SCAN_other_forms": [{"repeat_in_coincidence_cells": 1, "boundary_energy_J_m2": 3.373, "excess_volume_A3_per_A2": 0.9}, {"repeat_in_coincidence_cells": 2, "boundary_energy_J_m2": 3.376, "excess_volume_A3_per_A2": 0.69}], "r²SCAN_structure": {"about": "The relaxed bicrystal, in Cartesian Å. One boundary lies at z = 13.27, and the other at about 0.", "cell": [[4.116, 0.0, 0.0], [1.121, 5.739, 0.0], [0.0, 0.0, 26.54]], "atoms": ["N 4.02 4.09 0.52", "Ta 1.96 3.63 1.24", "N 0.85 0.05 1.52", "Ta 4.01 5.44 2.17", "N 2.82 1.91 2.38", "Ta 0.81 1.54 3.07", "N 0.86 3.74 3.22", "Ta 2.91 3.36 3.98", "N 2.96 5.60 4.14", "Ta 5.02 5.22 4.90", "N 3.93 1.70 5.06", "Ta 1.87 1.32 5.82", "N 1.91 3.54 5.97", "Ta 3.96 3.16 6.73", "N 4.00 5.38 6.88", "Ta 1.94 5.01 7.64", "N 0.86 1.48 7.80", "Ta 2.92 1.11 8.56", "N 2.95 3.33 8.70", "Ta 0.89 2.95 9.46", "N 5.05 5.18 9.62", "Ta 2.99 4.79 10.37", "N 1.94 1.28 10.55", "Ta 3.98 0.89 11.34", "N 3.98 3.10 11.40", "Ta 1.95 2.74 12.18", "N 1.95 4.85 12.30", "Ta 3.92 4.64 13.12", "N 1.22 1.65 13.79", "Ta 3.28 2.10 14.51", "N 4.39 5.69 14.79", "Ta 1.23 0.30 15.44", "N 2.42 3.83 15.65", "Ta 4.42 4.20 16.34", "N 4.38 2.00 16.49", "Ta 2.32 2.38 17.25", "N 2.28 0.14 17.41", "Ta 0.22 0.52 18.17", "N 1.31 4.04 18.33", "Ta 3.37 4.42 19.09", "N 3.33 2.20 19.24", "Ta 1.27 2.58 20.00", "N 1.24 0.36 20.15", "Ta 3.29 0.73 20.91", "N 4.38 4.25 21.07", "Ta 2.32 4.63 21.83", "N 2.28 2.41 21.97", "Ta 4.34 2.79 22.73", "N 0.19 0.56 22.89", "Ta 2.25 0.95 23.64", "N 3.30 4.46 23.82", "Ta 1.26 4.85 24.61", "N 1.26 2.64 24.67", "Ta 3.29 3.00 25.45", "N 3.29 0.89 25.57", "Ta 1.32 1.09 26.39"]}, "notes_on_the_results": {"doubts": ["In r²SCAN, PBEsol and RPBE the cleaved cell is spin-polarised."]}, "run_times": ["search for the boundary's low forms, on the learned potential NEP89 (in LAMMPS) and the learned potential PET-MAD, 2 runs: 716 to 780 s each on 16 vCPUs (AMD EPYC).", "r²SCAN relaxation of the bulk, in our DFT code (2 atoms): 33 s on 16 vCPUs (AMD EPYC).", "r²SCAN relaxation of one form of the boundary, with single points of it and of the perfect crystal, in our DFT code, 4 runs (52 to 108 atoms): 525 to 1,192 s each on 16 vCPUs (AMD EPYC, Intel Xeon).", "r²SCAN single points of the bicrystal and the perfect crystal, in our DFT code, 2 runs (56 atoms): 746 to 1,139 s each on 16 vCPUs (AMD EPYC).", "search for the weakest cut, on the learned potential PET-MAD (56 atoms): 36 s on 16 vCPUs (AMD EPYC).", "r²SCAN relaxation and single point of the cleaved cell, in our DFT code, 3 runs (32 to 56 atoms): 1,940 to 4,062 s each on 16 vCPUs (AMD EPYC, Intel Xeon).", "PBEsol relaxation of the bulk, in our DFT code (2 atoms): 27 s on 16 vCPUs (AMD EPYC).", "PBEsol single points of the bicrystal and the perfect crystal, in our DFT code (56 atoms): 446 s on 16 vCPUs (AMD EPYC).", "PBEsol single point of the cleaved cell, in our DFT code (56 atoms): 507 s on 16 vCPUs (AMD EPYC).", "RPBE relaxation of the bulk, in our DFT code (2 atoms): 26 s on 16 vCPUs (AMD EPYC).", "RPBE single points of the bicrystal and the perfect crystal, in our DFT code (56 atoms): 419 s on 16 vCPUs (AMD EPYC).", "RPBE single point of the cleaved cell, in our DFT code (56 atoms): 559 s on 16 vCPUs (AMD EPYC).", "r²SCAN single points of the bicrystal and the perfect crystal, in our DFT code (108 atoms): 8,305 s on 32 vCPUs (Intel Xeon).", "search for the perfect crystal's weakest flat cut, on the learned potential PET-MAD (32 atoms): 20 s on 8 vCPUs (AMD EPYC)."]}